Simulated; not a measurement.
{"material": "perovskite CaTiO₃ with 1 Zr for Ti in 8 formula units, stress-free", "wanted": "its energy against competing phases", "series": ["perovskite ATiO₃ with 1 Zr for Ti in 8 formula units, stress-free: A changes", "perovskite CaTiO₃ with n times 1 Zr for Ti, with its cations in a quasi-random order, stress-free: the share changes", "perovskite CaTiO₃ with 1 M for Ti in 8 formula units, stress-free: M changes"], "method": "Plane-wave PAW DFT in VASP 6.6.1 (a patched build, r10), at 0 K and without spin, in a neutral periodic cell, Ca₈Ti₇ZrO₂₄. It has a cutoff of 600 eV, mostly the GW potentials, a correction for Pulay stress, and 8 k-points, moved a quarter of a step off Γ. The learned potential PET-MAD searched for distortions from 34 shaken starts, and PBEsol relaxed its lowest 2 minima and went on from the lowest. Each functional relaxed the atoms and the lattice itself, and went on downhill wherever a vibration at Γ was unstable, alone or with a strain, whose stiffness was taken from the learned potential. So only distortions with this cell's period were tried. PBEsol then relaxed the cell again from forms in which some or all of its oppositely polarised chains of octahedra were made parallel. None ended in another form of this phase that was clearly lower. Each other phase has its own search and relaxations, in a cell and on a k-mesh of its own. HSE06's energies are for the r²SCAN+rVV10 structures, as PBEsol's on a fine k-mesh plus the hybrid's change from it on a coarse one.", "definitions": "A formula unit is that of the undoped host, CaTiO₃, with its share of any added or missing atoms. Energies have no zero-point or thermal part, and no surfaces. A cell's framework is the bonds of the cations on Ti's sites, up to 1.3 times each one's mean length. The cell counts as its phase while it keeps most of the ideal framework's bonds, gains few others, and keeps roughly its shape, so it may be tilted, distorted, or rebuilt around a dopant. Coordinations are Hoppe's effective ones. Other compounds of these elements, which weren't tried, may lie lower.", "known_errors": ["These energies have no check against measurements for such oxides.", "In four cases, finer k-meshes moved these energies by up to 1.5 meV per formula unit (6% of that difference), and HSE06's by up to 4 meV (1% of that one).", "A doped cell is one arrangement, and not an average over them. So the arrangement, and the cell's shape, can decide the sign of a change, and of a trend with the share.", "The learned potential slightly favours polar forms. Of the first 135 cells that were searched again from another seed, two ended lower, by 1 and 4 meV per formula unit. "], "a_formula_unit_could_split_into": {"perovskite CaTiO₃": 0.875, "perovskite CaZrO₃": 0.125}, "its energy over the compounds into which it could split, in meV per formula unit": {"r²SCAN+rVV10": 43.6, "PBEsol": 38.8, "LDA": 44.4, "HSE06": 37.5, "methods_agree_on_the_sign": "yes"}, "each_phase_in_r²SCAN+rVV10": {"perovskite": {"space_group": "P1", "a_b_c_A": [3.828, 3.845, 3.84], "volume_per_formula_unit_A3": 56.5, "mean_bond_A_and_coordination": {"Ca": [2.457, 7.4], "Ti": [1.953, 5.8], "Zr": [2.062, 6.0]}, "framework's_bonds": {"ideal": 48, "lost": 0, "new": 0}, "largest_shift_from_an_ideal_site_A": 0.55, "HSE06_gap_eV": 4.11}, "perovskite CaTiO₃": {"space_group": "Pnma", "a_b_c_A": [3.813, 3.813, 3.802], "volume_per_formula_unit_A3": 55.25, "mean_bond_A_and_coordination": {"Ca": [2.462, 7.7], "Ti": [1.953, 6.0]}, "framework's_bonds": {"ideal": 24, "lost": 0, "new": 0}, "largest_shift_from_an_ideal_site_A": 0.44, "HSE06_gap_eV": 3.97}, "perovskite CaZrO₃": {"space_group": "Pnma", "a_b_c_A": [4.003, 4.003, 3.995], "volume_per_formula_unit_A3": 63.97, "mean_bond_A_and_coordination": {"Ca": [2.438, 6.3], "Zr": [2.098, 6.0]}, "framework's_bonds": {"ideal": 24, "lost": 0, "new": 0}, "largest_shift_from_an_ideal_site_A": 0.65, "HSE06_gap_eV": 5.68}}, "run_times": ["a search with the learned potential PET-MAD, 3 runs (20 to 40 atoms): 64 to 239 s each on 16 vCPUs (AMD EPYC).", "PBEsol relaxation in VASP, 6 runs (40 atoms): 231 to 1,221 s each on 32 vCPUs (AMD EPYC, Intel Xeon).", "PBEsol forces on displaced atoms in VASP, 13 runs (40 atoms): 1,147 to 2,447 s each on 32 vCPUs (AMD EPYC, Intel Xeon).", "r²SCAN+rVV10 relaxation in VASP (40 atoms): 1,392 s on 32 vCPUs (AMD EPYC).", "PBEsol permittivity and Born charges by perturbation theory in VASP, 2 runs (40 atoms): 1,189 to 1,734 s each on 32 vCPUs (AMD EPYC).", "r²SCAN+rVV10 forces on displaced atoms in VASP, 6 runs (40 atoms): 1,011 to 1,336 s each on 32 vCPUs (AMD EPYC, Intel Xeon).", "r²SCAN+rVV10 relaxation under constant forces in VASP, 5 runs (40 atoms): 803 to 1,775 s each on 32 vCPUs (AMD EPYC, Intel Xeon).", "PBEsol relaxation under constant forces in VASP, 2 runs (40 atoms): 717 to 1,045 s each on 32 vCPUs (AMD EPYC).", "LDA relaxation in VASP (40 atoms): 690 s on 32 vCPUs (AMD EPYC).", "LDA forces on displaced atoms in VASP, 3 runs (40 atoms): 1,149 to 1,348 s each on 32 vCPUs (Intel Xeon).", "LDA permittivity and Born charges by perturbation theory in VASP (40 atoms): 1,343 s on 32 vCPUs (AMD EPYC).", "LDA relaxation under constant forces in VASP, 2 runs (40 atoms): 642 to 905 s each on 32 vCPUs (AMD EPYC).", "r²SCAN+rVV10 levels on a fine mesh in VASP (40 atoms): 713 s on 32 vCPUs (AMD EPYC).", "PBEsol levels on a fine mesh in VASP, 2 runs (40 atoms): 609 to 648 s each on 32 vCPUs (AMD EPYC).", "LDA levels on a fine mesh in VASP (40 atoms): 465 s on 32 vCPUs (AMD EPYC).", "HSE06 single point in VASP, 3 runs (20 to 40 atoms): 455 to 769 s each on 32 vCPUs (AMD EPYC).", "dielectric-dependent hybrid single point in VASP (40 atoms): 628 s on 32 vCPUs (AMD EPYC).", "PBEsol relaxation in VASP, 4 runs (20 atoms): 86 to 145 s each on 16 vCPUs (AMD EPYC, Intel Xeon).", "PBEsol forces on displaced atoms in VASP, 4 runs (20 atoms): 560 to 636 s each on 16 vCPUs (AMD EPYC).", "r²SCAN+rVV10 relaxation in VASP, 2 runs (20 atoms): 630 to 686 s each on 16 vCPUs (AMD EPYC).", "PBEsol permittivity and Born charges by perturbation theory in VASP, 2 runs (20 atoms): 764 to 872 s each on 16 vCPUs (AMD EPYC).", "r²SCAN+rVV10 forces on displaced atoms in VASP, 5 runs (20 atoms): 498 to 1,066 s each on 16 vCPUs (AMD EPYC, Intel Xeon).", "LDA relaxation in VASP, 2 runs (20 atoms): 141 to 154 s each on 16 vCPUs (AMD EPYC).", "LDA forces on displaced atoms in VASP, 3 runs (20 atoms): 151 to 623 s each on 16 vCPUs (AMD EPYC).", "PBEsol levels on a fine mesh in VASP, 2 runs (20 atoms): 107 to 126 s each on 16 vCPUs (AMD EPYC, Intel Xeon)."]}